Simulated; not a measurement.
{"formula": "Ti5TaRh6", "space_group": "Immm", "property": "magnetic ground state among collinear orders", "method": {"name": "r²SCAN", "program": "dft", "known_error": "On metals with no moment on V to Ni or in an f shell in our tests, it told rightly whether a magnet has a net moment or is an antiferromagnet in 4 of 7, gave moments to 7 of 18 that have no magnetic order, and made weak magnets' moments several times too large. Its competing phases and elements may have used any of our builds. Put on one zero, their energies agreed within 0.13 meV per atom in nine of ten, but about one magnetic run in fifty ended in another state."}, "notes": ["The moments are spins alone, and a site's is that within a sphere whose radius is about 0.4 of its atom's shortest bond.", "A label such as Ti2 counts that element's sites, in the structure's order.", "The values with spin–orbit coupling rest on a further run, with no atom moved and the spins started along c. All the others leave it out."], "caution": "Some of these results are doubtful; see the notes after them.", "values": {"magnetic_order": "antiferromagnetic", "kind_of_order_is_decided_in_this_method": true, "net_moment_μB_per_formula_unit": 0.0, "site_moments_μB": {"Ti2": [0.33, -0.33], "Ti3": [0.04, -0.04]}, "with_spin_orbit": {"sizes_of_spin_moments_μB": {"Ti": {"from": 0.0, "to": 0.33}}}, "without_it_on_the_same_k_points": {"sizes_of_spin_moments_μB": {"Ti": {"from": 0.0, "to": 0.33}}}, "list_of_orders": [{"order": "the ground state's order (spins opposed in all of the Ti2–Ti2 pairs at 3.53 Å, none at 4.20 Å, all at 4.80 Å and none at 6.93 Å)", "energy_meV_per_magnetic_atom": -5.3}, {"order": "spins opposed in all of the Ti2–Ti2 pairs at 3.53 Å, none at 4.20 Å, half at 4.80 Å and all at 6.93 Å", "energy_meV_per_magnetic_atom": -2.6}, {"order": "spins opposed in all of the Ti2–Ti2 pairs at 3.53 Å, none at 4.20 Å, none at 4.80 Å and none at 6.93 Å", "energy_meV_per_magnetic_atom": -2.2}, {"order": "no moments", "energy_meV_per_magnetic_atom": 0}]}, "structure": {"cell": {"a": 4.202, "b": 6.944, "c": 12.194}, "sites": [["Ti", "2a", 0, 0, 0], ["Ti", "4i", 0, 0, 0.3552], ["Ti", "4j", 0.5, 0, 0.1857], ["Ta", "2d", 0.5, 0, 0.5], ["Rh", "4h", 0, 0.287, 0.5], ["Rh", "8l", 0, 0.2263, 0.1675]], "relaxed_in": "r²SCAN", "starting_structure": "a guess, made by putting other elements into another crystal's structure, and relaxing or resizing it with learned potentials"}, "ground_state": {"method": "r²SCAN", "program": "dft", "energy_above_hull_meV_per_atom": 0}, "notes_on_the_results": {"notes": ["By their coarse meshes of k-points, the list's energies can be several meV off.", "Spins are opposed in all of the Ti2–Ti2 pairs at 3.53 Å and in none at 4.20 Å. The spins form alternating (001) layers, 2.6 to 3.5 Å apart. Only some starts reach its moments, and DFT often gives such a metal moments that the real one lacks, so this one's may not be real.", "This is the lowest state found from 12 collinear starts. The list's distances and energies, per magnetic atom, are from rougher runs with fewer k-points, on the structure relaxed from parallel spins. With the two compared states relaxed and with the full k-points, this state lies 5.2 meV per magnetic atom below the state without moments. The atoms that count as magnetic here are 2/5 of the Ti."]}}